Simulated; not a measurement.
{"formula": "Sr3Gd4O9", "space_group": "R3", "property": "band gap", "method": {"name": "HSE06, without phonons or spin–orbit coupling", "program": "dft"}, "notes": ["The least direct gap is taken within one spin.", "HSE06 with spin–orbit coupling isn't set up here for magnets.", "The remaining notes are on the crystal's structure and ground state.", "r²SCAN can choose the wrong magnetic order, or give one to a crystal that really has none."], "caution": "The crystal's structure or ground state is in some doubt; see the notes after the results.", "structure": {"cell": {"a": 6.008, "c": 25.688}, "sites": [["Sr", "3a", 0, 0, 0], ["Sr", "3a", 0, 0, 0.1771], ["Sr", "3a", 0, 0, 0.5693], ["Gd", "3a", 0, 0, 0.3076], ["Gd", "3a", 0, 0, 0.4333], ["Gd", "3a", 0, 0, 0.7433], ["Gd", "3a", 0, 0, 0.8717], ["O", "9b", 0.0201, 0.6239, 0.0361], ["O", "9b", 0.0665, 0.3369, 0.9226], ["O", "9b", 0.0713, 0.732, 0.4825]], "relaxed_in": "r²SCAN", "starting_structure": "a guess, made by putting other elements into a known structure and scaling its cell"}, "values": {"band_gap_eV": 4.75, "gap_type": "between opposite spins", "valence_top_at": "Γ", "conduction_bottom_at": "Γ", "least_direct_gap_eV": 4.77, "least_direct_gap_at": "Γ", "band_gap_with_spin_orbit_eV": null}, "ground_state": {"method": "r²SCAN", "program": "dft", "energy_above_hull_meV_per_atom": 75, "band_gap_eV": 3.57, "magnetic_order": "ferrimagnetic", "kind_of_order_is_decided_in_this_method": false}, "notes_on_the_results": {"notes": ["The valence top is in the spin of the negative moments, and the conduction bottom in the other.", "The remaining notes are on the crystal's structure and ground state.", "The magnetic order is undecided, since the lowest states are too close to rank with confidence. Its opposed Gd moments are equal, as in an antiferromagnet, and it counts as ferrimagnetic only because no symmetry relates their sites."], "on_the_method": {"known_error": "In our tests on crystals other than halides to which it gave 4 to 6 eV, HSE06 missed 14 measured band gaps by 0.4 eV on average, nearly always too narrow, and 28 edges of absorption by as much, either way."}}, "run_times": {"this_property": ["HSE06 single point with band energies (16 atoms, 25 k-points, bands at 1 k-point, spin-polarised): 46 s on 16 vCPUs (AMD EPYC)."]}}